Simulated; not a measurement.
{"formula": "RaPb3F8", "space_group": "I4/mmm", "property": "electric field gradients and quadrupole couplings", "method": {"name": "r²SCAN", "program": "dft", "known_error": "In our tests on 74 crystals, 83 quadrupole couplings of various elements lay typically 10% from the measured ones, and within 25% four times in five, though small ones can be far off."}, "notes": ["The gradients are for atoms at rest. Vzz is the tensor's principal value of largest size. A site's number counts its element's sites in the structure's order.", "Spin–orbit coupling is left out, which can move the gradients at and beside Pb. In our tests it moved some heavy elements' by next to nothing, and Bi's in Bi₂Se₃ by over half.", "We haven't compared a gradient at Ra, Pb1 and Pb2 with measurement, so the known error doesn't cover it.", "The remaining notes are on the crystal's structure and ground state.", "Nearly all the compounds of Ra from which the hull is built are copies of like elements' compounds, so a missing competing phase is likelier than usual.", "Without spin–orbit coupling, the gap in r²SCAN of a halide of Tl or Pb is typically about 10% too narrow.", "With spin–orbit coupling a gap in r²SCAN is usually too narrow, so it needn't be nearer the real one than the gap without."], "structure": {"cell": {"a": 6.042, "c": 12.045}, "sites": [["Ra", "2a", 0, 0, 0], ["Pb", "2b", 0, 0, 0.5], ["Pb", "4d", 0, 0.5, 0.25], ["F", "16m", 0.2398, 0.2398, 0.3704]], "relaxed_in": "r²SCAN", "starting_structure": "a guess, made by putting other elements into another crystal's structure, with its cell estimated from like compounds, by learned potentials and a fit to DFT's volumes"}, "values": {"sites": {"Ra": {"Vzz_1e21_V_per_m2": 0.149, "asymmetry": 0.0}, "Pb1": {"Vzz_1e21_V_per_m2": -4.35, "asymmetry": 0.0}, "Pb2": {"Vzz_1e21_V_per_m2": 2.41, "asymmetry": 0.0}, "F": {"Vzz_1e21_V_per_m2": -2.44, "asymmetry": 0.12, "Vzz_axis": "towards a neighbouring Ra"}}}, "ground_state": {"method": "r²SCAN", "program": "dft", "energy_above_hull_meV_per_atom": 12, "magnetic_order": "none"}, "notes_on_the_results": {"notes": ["Among the atoms of F, Vzz lies along 4 different directions.", "By Löwdin's projections, F's p orbital along the axis of Vzz holds 1.91 electrons, and the two across it 1.87 each on average. These counts move charge from anions to cations, so they compare only between sites with like neighbours, and to about 0.03 electron. In our tests an imbalance of under 0.2 electron followed the gradient poorly."]}, "run_times": {"this_property": ["r²SCAN single point with electric field gradients (12 atoms, 200 k-points): 17 s on 4 vCPUs (Intel Xeon).", "r²SCAN single point (12 atoms, 200 k-points): 23 s on 4 vCPUs (Intel Xeon).", "Together these used 2.7 vCPU-minutes."]}}